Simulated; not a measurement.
{"formula": "Ac5As2O10Cl", "space_group": "C2/m", "property": "effective masses", "method": {"name": "r²SCAN without spin–orbit coupling or phonons, as the bare bands' conductivity masses, averaged over each edge's carriers at 300 K", "program": "The DFT code and BoltzTraP2 26.3.1"}, "notes": ["A carrier's mass is the harmonic mean over directions.", "The distance to the next band is the least at one k-point, among the states within 0.1 eV of the edge.", "Coordinates of k are in the reciprocal axes of the conventional cell.", "The remaining notes are on the crystal's structure and ground state.", "The gap in r²SCAN is typically 20 to 30% too narrow, by our tests."], "caution": "Some of these results are doubtful; see the notes after them.", "values": {"electron_mass_mₑ": 0.81, "electron_masses_by_direction_mₑ": {"at 21° from [101]": 0.77, "along b": 0.82, "along [10−1]": 0.84}, "electron_density_of_states_mass_mₑ": 0.78, "effective_density_of_conduction_states_at_300_K_per_cm3": 1.7e+19, "conduction_bottom_at": "Γ", "distance_to_the_next_conduction_band_eV": 0.4, "hole_mass_mₑ": 5.8, "hole_masses_by_direction_mₑ": {"at 2° from c": 3.1, "along b": 9.6, "at 2° from the normal to the bc plane": 12}, "hole_density_of_states_mass_mₑ": 11, "effective_density_of_valence_states_at_300_K_per_cm3": 9.4e+20, "valence_top_at": "zone-boundary point k = (0.5, 0.5, 0)", "distance_to_the_next_valence_band_eV": 0.04}, "structure": {"cell": {"a": 13.208, "b": 5.905, "c": 9.631, "beta": 118.27}, "sites": [["Ac", "2a", 0, 0, 0], ["Ac", "4i", 0.246, 0, 0.8604], ["Ac", "4i", 0.4954, 0, 0.7035], ["As", "4i", 0.2191, 0, 0.3834], ["O", "4i", 0.3501, 0, 0.3758], ["O", "8j", 0.1197, 0.2555, 0.9179], ["O", "8j", 0.1444, 0.2282, 0.2518], ["Cl", "2c", 0, 0, 0.5]], "relaxed_in": "r²SCAN", "starting_structure": "a guess, made by putting other elements into another crystal's structure, and relaxing or resizing it with learned potentials"}, "ground_state": {"method": "r²SCAN", "program": "dft", "energy_above_hull_meV_per_atom": 0, "magnetic_order": "none"}, "notes_on_the_results": {"notes": ["HSE06 puts the valence top near k = (0, 0.33, 0), so the holes' masses may differ from these."], "on_the_method": {"known_error": "We have no test on bands as narrow as its holes', whose masses depend strongly on the functional, and whose real carriers often hop as small polarons, while in our tests the electrons' masses of 12 semiconductors were 8% off HSE06's."}}, "run_times": {"this_property": ["r²SCAN single point with band energies, 5 runs (18 atoms, 30 k-points): from 27 s (bands at 57 k-points) to 60 s (bands at 264 k-points) on 16 vCPUs, summing to 3.7 min.", "r²SCAN single point with band energies (18 atoms, 30 k-points, bands at 1 k-point): 31 s on 4 vCPUs (Intel Xeon).", "BoltzTraP2, band interpolation and Boltzmann transport (18 atoms, 6 bands, 578 irreducible k-points): 5 s on 4 vCPUs (AMD EPYC).", "Together these used 61 vCPU-minutes."]}}